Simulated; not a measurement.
{"formula": "SrTe2", "space_group": "C2/c", "property": "orbital make-up of the electronic states", "method": {"name": "r²SCAN+rVV10, with Löwdin's projections of the states", "program": "our DFT code", "known_error": "In our tests on 61 crystals, our DFT code and VASP agreed within 0.05 eV on a centre and 1 point on a share nine times in ten, but another choice of orbitals often changes a share by 10 to 60% of itself, and typically moves a centre by 0.1 eV, or by 0.3 for an early metal's d and 0.7 for a metal's p."}, "notes": ["Our DFT code projects the states on free atoms' orbitals, made orthogonal by Löwdin's method, and our own script averages over energy, so counts and shares are approximate.", "A shell's centre is the mean energy of the middle 80% of its filled states, over all its element's atoms, and its marks are the means around their 10% and 90% points. Its count includes its share of the bonds, so a formally empty shell has one too.", "Energies are from the valence-band top, and states are counted down to −17 eV. A shell may have gaps between its marks, so its centre is a mean and needn't be a level. Weight in a distant band can pull a mark far out, and the centre too.", "The shares of the highest filled and the lowest empty state are means over any states that are degenerate with them. Those within 0.3 eV can differ, since a flatter band nearby can outweigh that state.", "The rest of the states lies in shells that aren't named, such as most elements' outer s, or in no orbital, as between the atoms. Most metals' empty p shells aren't projected on, so their neighbours' counts and shares take in part of that weight.", "The empty d shell of Sr is projected on for the shares, and not for the counts.", "The d shell of Sr is wide enough to take in part of the neighbours' states, so its weight in the filled states can be too high.", "These states are calculated without spin–orbit coupling, which would split Te 5p."], "caution": "The crystal's structure or ground state is in some doubt; see the notes after the results.", "structure": {"cell": {"a": 10.645, "b": 5.048, "c": 9.341, "beta": 120.32}, "sites": [["Sr", "4e", 0, 0.1171, 0.25], ["Te", "8f", 0.1528, 0.387, 0.0374]], "relaxed_in": "r²SCAN+rVV10", "starting_structure": "a guess, made by putting other elements into a known structure and scaling its cell"}, "values": {"filled_shells": {"Te 5s": {"electrons_per_atom": 1.9, "centre_eV": -10.61, "lower_mark_eV": -11.9, "upper_mark_eV": -7.7}, "Te 5p": {"electrons_per_atom": 4.7, "centre_eV": -2.06, "lower_mark_eV": -4.3, "upper_mark_eV": -0.5}}, "shares_within_0.3_eV_of_the_valence_band_top_percent": {"Te 5p": 86, "Sr 4d": 12, "Te 5s": 1, "the rest": 1}, "shares_within_0.3_eV_of_the_conduction_band_bottom_percent": {"Te 5p": 78, "Te 5s": 9, "Sr 4d": 9, "the rest": 4}, "shares_of_the_highest_filled_state_percent": {"Te 5p": 85, "Sr 4d": 13, "Te 5s": 1, "the rest": 1}, "shares_of_the_lowest_empty_state_percent": {"Te 5p": 76, "Sr 4d": 11, "Te 5s": 9, "the rest": 4}}, "ground_state": {"method": "r²SCAN+rVV10", "program": "our DFT code", "energy_above_hull_meV_per_atom": 69, "magnetic_order": "none"}, "notes_on_the_results": {"notes": ["The remaining notes are on the crystal's structure and ground state.", "Another structure of this formula, one built by analogy with a form of BaTe₂, in space group I4/mcm, lies 57 meV per atom below the crystal.", "In r²SCAN+rVV10, a gap as narrow as this crystal's is often half the real one, or less."]}, "run_times": {"this_property": ["Our DFT code, r²SCAN+rVV10 single point with density of states, 2 runs (6 atoms, 7×7×7 k-mesh, 13×13×13 k-mesh for the density of states): 28 s each on 16 vCPUs (AMD EPYC).", "Of these, the runs added for the analysis of the shells (methods run: r²SCAN+rVV10) used 7.5 vCPU-minutes.", "Of these, the runs added for the analysis of the band edges (methods run: r²SCAN+rVV10) used 7.5 vCPU-minutes.", "A calculation may also rest on runs that weren't added for it."]}}